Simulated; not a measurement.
{"reaction": "ScCl3 + (CH3)2NNH2 → Sc(CH3N(CH3)NH)Cl2 + HCl", "what": "Protolysis in the gas: the CH3N(CH3)NH of (CH3)2NNH2 takes the place of Cl on Sc, and that leaves with its H.", "about": "One reaction of two uncharged molecules in the gas. The first is a precursor for atomic layer or chemical vapour deposition, a fragment of one or the product of its earlier exchanges, and the other a co-reactant, etchant, by-product or radical that it may meet. Such reactions run where doses overlap, and are only analogues of those on a surface. The reaction was listed by rule, so the same pair may react faster in another way, and its molecules may never have been made. Each is taken as a monomer, though some, such as BH3 and many of Al's, dimerise. Formulas show which atoms are joined, and no multiple bonds.", "method": {"program": "PySCF 2.15.1, in Gaussian basis sets with density fitting. Elements beyond Kr have scalar-relativistic core potentials, and lighter ones no relativity.", "search": "The learned potential OrbMol-v2 searched each molecule's shapes, conformers and spins. It sought the path from random guesses with the bonds half made, and by drawing the free molecules together, and followed each saddle down on both sides. Isomers of one complex are taken to interconvert freely.", "structures": "The lowest few forms of each molecule and the lowest path's saddles were relaxed in ωB97X-D3(BJ), in def2-TZVP with def2-SVP on C and H. So were that path's intermediates, and the reactants' complex and the deepest one where the potential binds them by over 34 kJ/mol, in one whole spin. That functional also gave the harmonic vibrations (by finite differences), the dipoles, the Mayer bond orders and the Hirshfeld charges, whose free atoms are spherical, spin-restricted Hartree–Fock ones.", "energies": "Single points on those structures in def2-TZVPD, with no counterpoise correction. ωB97M-V is the main method, and each molecule has the spin that is lowest in it. Open shells are unrestricted, and so is a singlet saddle, pair's complex or molecule with a partly filled d shell, where ωB97X-D3(BJ) finds that lower. Those states were tested for stability only in that functional, from which the others start. The d⁰ molecules of Cr, Ru and Os were tested too, unless a doubt says otherwise, but are taken as open shells only where all four functionals prefer that by 8 kJ/mol or more, since exact exchange favours it. Other singlet molecules are restricted and untested. r²SCAN has no exact exchange, and usually puts barriers too low. Spin–orbit coupling is left out, but for the levels of free O, OH and halogen atoms, which are from separate first-order PBE0 runs in our DFT code.", "CCSD(T)": "On restricted Hartree–Fock orbitals with a frozen core, in def2-TZVPP, plus MP2's change on going to def2-QZVPP. It isn't extrapolated to a complete basis. Transition metals' outer s and p shells, and the d shells of Ga to Br and In to I, are correlated in these valence bases with no counterpoise correction, which overbinds their saddles and complexes (by up to 26 kJ/mol, or 39%, in a few tests in MP2).", "thermal_terms": "Ideal gases at 1 bar, of rigid rotors with unscaled harmonic vibrations, each in one conformer. The entropy of modes under about 100 cm⁻¹ is damped by Grimme's formula. All the methods share these terms.", "rates": "Transition-state theory from the free reactants over each saddle, with Eckart's tunnelling. That is in series with their meeting, as hard spheres 5 Å across, and with the products' parting, by detailed balance with such a meeting (or for a single product, with its falling apart at kT/h). They're forward rates, in the limit of high pressure, with any complex in a steady state. An error of 10 kJ/mol changes one eightfold at 300 °C. The shared entropies' error can be tenfold too, and isn't in the spread."}, "known_errors": ["Against measurements on small molecules, ωB97M-V missed three of our five marks. Its reaction enthalpies are off by 7 kJ/mol on average (8%) in 27 cases with no transition metal, which passed, and by 20 (24%) in 14 with one, which missed. Its 16 rates of abstraction are off threefold on average, which passed. Its 12 other rates are off twentyfold, and their changes between like cases by 106%, which missed. The worst are its only two of transition metals: Ti(NMe2)4 with NH3 is ten million times too slow, for no known reason, and Fe(CO)4 with H2, which changes spin, 20,000 times too fast. Its 20 activation energies are off by 7 kJ/mol (42%), which missed. In that order CCSD(T), which lacks that Ti case, is off by 6%, 16%, elevenfold, eightfold and 21%. Four more cases have no calculated rate. Nearly all the rates are of silanes and germanes, and none is of Mo, W, Ru, Rh or Ir, nor of an exchange between centres, a silylation, an addition to an oxo or a transfer of O.", "In 47 random cases with a rate, most of them small, a separate search from other random starts gave one over ten times higher in 1 (2%), by 300,000 times, and over ten times lower in 2.", "DFT refines only the potential's lowest saddle for a stage, unless that fails. "], "molecules": {"ScCl3": {"spin": "singlet", "reacting_bonds": ["Sc–Cl 2.27 Å, order 1.09"], "charges_e": ["Sc +0.70"], "dipole_D": 0.01, "symmetry_number": 6}, "(CH3)2NNH2": {"spin": "singlet", "reacting_bonds": ["H–N 1.01 Å, order 0.99"], "dipole_D": 1.7, "symmetry_number": 1}, "Sc(CH3N(CH3)NH)Cl2": {"spin": "singlet", "reacting_bonds": ["Sc–N 1.95 Å, order 0.82; summed over that group's 2 donor atoms, 1.25"], "charges_e": ["Sc +0.60"], "dipole_D": 5.76, "symmetry_number": 1}, "HCl": {"spin": "singlet", "reacting_bonds": ["H–Cl 1.28 Å, order 0.99"], "dipole_D": 1.26, "symmetry_number": 1}}, "reaction_enthalpy_at_298_K_kJ_mol": {"ωB97M-V": 11.1, "PW6B95-D3(BJ)": 13.0, "PBE0-D3(BJ)": 13.9, "r²SCAN-D4": 14.5, "CCSD(T)": 1.1, "range": "13.4 kJ/mol, 125% of their mean size", "signs": "too near zero to tell"}, "of_which_zero_point_kJ_mol": -14.1, "reaction_entropy_at_298_K_J_mol_K": -22.5, "ωB97M-V_reaction_free_energy_at_1_bar_kJ_mol": {"100 °C": 19.8, "200 °C": 22.2, "300 °C": 24.5, "400 °C": 26.6}, "paths": [{"whole_spin": "singlet", "tries": 64, "path": "The lowest found. A lower one may exist.", "stages": [{"no_barrier": "On the potential the free products can fall together into the reactants' complex with no barrier. ωB97X-D3(BJ) single points at 19 places on that approach, from +1 to -224 kJ/mol over those molecules in their lowest spins, show none over 4 kJ/mol, though one between two of them wouldn't show, and that functional and basis tend to bind more than ωB97M-V does."}], "lowest_complexes_found": [{"what": "the reactants' complex", "enthalpy_over_the_free_reactants_at_298_K_kJ_mol": {"ωB97M-V": -179.5, "PW6B95-D3(BJ)": -175.3, "PBE0-D3(BJ)": -177.7, "r²SCAN-D4": -178.6, "range": "4.2 kJ/mol, 2% of their mean size", "signs": "agree"}, "entropy_at_298_K_J_mol_K": -166.8, "parting": ["Sc–Cl 2.33 Å, order 0.94", "H–N 1.02 Å, order 0.94"], "forming": ["Sc–N 2.22 Å, order 0.36; summed over that group's 2 donor atoms, 0.61", "H–Cl 2.79 Å, order 0.02"], "charge_on_the_first_reactants_atoms_e": -0.47}]}], "rates": {"no_saddle": "The methods enter only by the reaction's free energy, so their agreement says nothing of the rate's error.", "°C": [100, 200, 300, 400], "log10_rate_constant_cm3_per_molecule_and_s": {"ωB97M-V": [-12.2, -11.8, -11.5, -11.3], "PW6B95-D3(BJ)": [-12.4, -12.0, -11.7, -11.5], "PBE0-D3(BJ)": [-12.6, -12.1, -11.8, -11.5], "r²SCAN-D4": [-12.6, -12.2, -11.8, -11.6], "CCSD(T)": [-10.8, -10.7, -10.6, -10.6], "range": [1.8, 1.5, 1.2, 1.0]}, "ωB97M-V_log10_chance_per_collision": [-2.7, -2.4, -2.2, -2.0], "ωB97M-V_limited_at_300_°C_by": "the products' parting, so this is only a ceiling, and the need to line up can make the real rate far lower"}, "doubts": ["Some of these results are doubtful; see the notes after them."], "notes_on_the_results": {"doubts": ["At 100 °C and 1 bar a complex's free energy in ωB97M-V is 117 kJ/mol under both the free reactants' and the products'. So once collisions have cooled it the pair can be held there, and the products may come far more slowly than this rate, which counts only free reactants."]}, "run_times": ["search over shapes, conformers and spins, with the learned potential OrbMol-v2, 4 runs (2 to 14 atoms): 10 to 58 s each on 4 vCPUs (AMD EPYC, Intel Xeon).", "ωB97X-D3(BJ) relaxations and vibrations, and single points in four functionals, in PySCF, 2 runs (4 to 14 atoms): 77 to 839 s each on 8 vCPUs (AMD EPYC).", "ωB97X-D3(BJ) relaxations and vibrations, and single points in four functionals, in PySCF, 2 runs (2 to 12 atoms): 8 to 291 s each on 4 vCPUs (AMD EPYC).", "search for a reaction's path, with the learned potential OrbMol-v2 (16 atoms): 262 s on 16 vCPUs (Intel Xeon).", "ωB97X-D3(BJ) single points along a path, in PySCF (16 atoms): 293 s on 8 vCPUs (AMD EPYC).", "ωB97X-D3(BJ) relaxation of a complex, its vibrations, and single points in four functionals, in PySCF (16 atoms): 1,429 s on 8 vCPUs (Intel Xeon).", "CCSD(T) in a triple-zeta basis, and MP2 in that and a quadruple-zeta one, in PySCF, 2 runs (4 to 12 atoms): 182 to 357 s each on 8 vCPUs (AMD EPYC).", "CCSD(T) in a triple-zeta basis, and MP2 in that and a quadruple-zeta one, in PySCF (14 atoms): 2,648 s on 16 vCPUs (Intel Xeon).", "CCSD(T) in a triple-zeta basis, and MP2 in that and a quadruple-zeta one, in PySCF (2 atoms): 4 s on 4 vCPUs (AMD EPYC)."]}